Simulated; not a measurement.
{"material": "amorphous Ge₃₈Sb₂₁Se₄₁", "family": "chalcogenide glasses", "design": {"Ge": 38, "As": 0, "Sb": 21, "Si": 0, "Ga": 0, "chalcogens": {"Se": 100}}, "nominal_atomic_percent": {"Ge": 38, "Sb": 21, "Se": 41.0}, "method": "One small cell of this glass, which a learned potential quenched from the melt. r²SCAN-D3 in the DFT code relaxed the atoms without spin, in a cell whose volume the potential had set, and HSE06 was run on the result. A gap lies between a cell's highest filled and lowest empty levels at Γ. The gap without tail states leaves about four orbitals per hundred atoms out of each band. The formation energy is from the elements' crystals, with no correction. The quench is many orders of magnitude faster than any real melt's, and the glass has no hydrogen or pores, so a deposited film may be denser or lighter. This composition may crystallise or unmix when it is really melted. In tests r²SCAN-D3 lowered the potential's resting cells by 20 to 75 meV/atom, so the potential's structures are approximate.", "check_against_measurements": "None of these values has been checked against measurements.", "atoms_in_the_cell": {"Ge": 30, "Sb": 16, "Se": 32}, "shows_crystalline_order": false, "formation_energy_ev_per_atom": -0.059, "r2scan_gap_ev": 0.626, "r2scan_gap_without_tail_states_ev": 1.177, "hse06_gap_ev": 0.849, "hse06_gap_without_tail_states_ev": 1.477, "relaxation": {"converged": true, "steps": 11, "energy_change_ev": -2.39, "largest_force_left_ev_per_angstrom": 0.048}, "structure_from_the_learned_potential": {"cubic_cell_side_angstrom": 13.03, "positions_angstrom": {"Ge": [[10.354, 10.238, 11.146], [5.655, 7.874, 3.457], [1.548, 2.519, 4.673], [5.985, 5.41, 1.049], [2.627, 4.676, 12.275], [0.003, 5.581, 2.862], [8.67, 12.189, 4.726], [0.369, 1.008, 9.799], [5.667, 5.689, 8.843], [12.251, 12.559, 12.903], [2.9, 5.641, 5.719], [7.044, 2.58, 12.044], [11.446, 4.966, 6.099], [9.283, 4.346, 0.863], [12.258, 0.003, 3.616], [5.382, 12.969, 6.899], [0.199, 4.962, 11.957], [10.06, 10.406, 5.736], [2.664, 1.166, 8.959], [0.067, 11.394, 7.521], [12.091, 8.705, 12.157], [4.541, 8.824, 6.844], [4.294, 10.394, 1.903], [7.818, 9.461, 8.849], [12.393, 7.213, 6.136], [6.276, 11.75, 4.951], [12.486, 2.707, 11.319], [11.197, 8.059, 8.123], [11.664, 5.373, 0.791], [7.029, 2.454, 2.754]], "Sb": [[10.583, 10.626, 8.427], [9.689, 0.795, 7.82], [3.124, 11.807, 7.803], [12.612, 6.958, 10.233], [3.116, 5.016, 9.618], [2.724, 5.76, 3.014], [2.775, 3.191, 7.06], [4.742, 11.685, 10.266], [1.232, 8.754, 0.83], [5.499, 2.577, 6.27], [3.367, 7.22, 12.58], [8.843, 5.839, 5.863], [9.393, 8.234, 4.306], [9.686, 3.62, 8.637], [2.329, 7.785, 9.917], [7.136, 11.956, 0.929]], "Se": [[5.335, 2.964, 0.85], [9.994, 12.374, 12.132], [10.135, 2.81, 11.044], [9.236, 1.399, 5.323], [6.695, 9.371, 5.354], [8.714, 1.944, 0.923], [12.602, 11.256, 1.807], [8.179, 9.276, 11.253], [4.074, 1.143, 10.868], [9.017, 7.011, 8.284], [7.844, 4.904, 2.826], [6.812, 12.409, 8.768], [12.253, 4.128, 8.194], [2.827, 10.751, 0.094], [12.322, 3.61, 4.238], [12.415, 0.789, 7.515], [1.651, 7.439, 6.736], [6.32, 9.305, 1.274], [5.188, 12.494, 2.819], [6.519, 3.291, 8.553], [12.368, 10.907, 5.148], [2.894, 3.192, 2.842], [9.18, 11.65, 2.48], [3.385, 9.017, 3.59], [5.428, 8.656, 9.181], [1.599, 0.209, 4.282], [7.639, 5.112, 12.183], [12.759, 1.758, 0.488], [0.445, 11.901, 10.906], [12.155, 7.701, 3.776], [10.57, 7.485, 0.531], [5.171, 6.326, 6.348]]}}, "structure_relaxed_by_dft": {"cubic_cell_side_angstrom": 13.03, "positions_angstrom": {"Ge": [[10.47, 10.22, 11.036], [5.423, 7.872, 3.654], [1.822, 2.615, 4.489], [6.107, 5.485, 1.323], [2.452, 4.314, 12.359], [12.951, 5.642, 2.835], [8.697, 11.989, 4.692], [0.429, 1.095, 9.875], [5.811, 5.625, 8.935], [12.102, 12.656, 12.948], [2.697, 5.764, 5.787], [6.866, 2.718, 12.154], [11.456, 5.01, 6.061], [9.407, 4.11, 0.818], [12.423, 13.006, 3.592], [5.298, 0.19, 6.678], [0.061, 4.97, 11.842], [10.046, 10.172, 5.726], [2.784, 1.254, 9.061], [13.025, 11.295, 7.636], [12.375, 8.903, 12.12], [4.522, 8.821, 7.111], [4.459, 10.263, 1.865], [7.946, 9.142, 8.859], [12.395, 7.23, 6.215], [6.273, 11.782, 4.892], [12.128, 2.789, 11.196], [11.16, 8.079, 8.261], [11.593, 5.517, 0.727], [6.892, 2.444, 2.833]], "Sb": [[10.415, 10.758, 8.405], [9.796, 0.772, 7.785], [3.25, 11.913, 7.767], [12.795, 7.096, 10.207], [3.235, 4.886, 9.713], [2.595, 6.041, 2.952], [2.507, 3.41, 7.311], [5.093, 11.813, 10.062], [1.493, 8.772, 0.779], [5.275, 2.939, 6.294], [3.338, 6.909, 12.604], [8.821, 5.772, 5.912], [9.353, 8.054, 4.083], [9.443, 3.595, 8.451], [2.598, 7.654, 9.858], [7.5, 11.997, 0.809]], "Se": [[5.225, 3.075, 1.025], [9.851, 12.299, 12.083], [9.733, 2.644, 10.884], [9.323, 1.205, 5.273], [6.538, 9.411, 5.512], [8.421, 1.559, 0.984], [12.758, 11.319, 1.706], [8.428, 8.972, 11.238], [4.144, 1.07, 11.015], [9.107, 6.734, 8.416], [8.16, 4.714, 2.941], [6.972, 12.559, 8.314], [12.097, 4.126, 8.164], [3.081, 10.715, 13.028], [12.224, 3.694, 4.199], [12.565, 0.771, 7.588], [1.635, 7.789, 6.631], [6.378, 8.924, 1.546], [5.407, 12.402, 2.657], [6.413, 3.12, 8.586], [12.346, 10.927, 5.154], [2.195, 3.57, 2.236], [9.31, 11.344, 2.508], [3.329, 9.332, 3.701], [5.505, 8.687, 9.352], [1.791, 0.251, 4.182], [7.65, 5.219, 12.358], [12.407, 1.915, 0.395], [0.338, 12.003, 11.0], [11.97, 7.784, 3.86], [10.895, 7.774, 0.618], [5.08, 6.259, 6.458]]}}, "run_times": ["a learned potential's quench at 0.5 K/ps in LAMMPS, 4 melts to a run, 4 runs (400 atoms): 5,641 to 7,842 s each on 4 vCPUs (AMD EPYC).", "a learned potential's quench of 6 small cells in LAMMPS (78 atoms): 261 s on 4 vCPUs (AMD EPYC).", "r²SCAN-D3 relaxation, 6 runs (78 to 83 atoms): 113 to 517 s each on 16 vCPUs (Intel Xeon).", "r²SCAN-D3 single point, 6 runs (78 to 83 atoms): 12 to 19 s each on 16 vCPUs (Intel Xeon).", "HSE06 single point, 6 runs (78 to 83 atoms): 37 to 75 s each on 16 vCPUs (Intel Xeon)."]}